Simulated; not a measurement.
{"formula": "In6PoO12", "space_group": "R-3", "property": "effective masses", "method": {"name": "r²SCAN without spin–orbit coupling or phonons, as the bare bands' conductivity masses, averaged over each edge's carriers at 300 K", "program": "The DFT code and BoltzTraP2 26.3.1"}, "notes": ["A carrier's mass is the harmonic mean over directions.", "The distance to the next band is the least at one k-point, among the states within 0.1 eV of the edge.", "Spin–orbit coupling on its heavy atoms can change the masses markedly.", "Coordinates of k are in the reciprocal axes of the conventional cell.", "The remaining notes are on the crystal's structure and ground state.", "Nearly all the compounds of Po from which the hull is built are copies of like elements' compounds, so a missing competing phase is likelier than usual.", "The gap of an oxide of Zn, Cd, In or tetravalent Sn in r²SCAN is often half the real one."], "caution": "Some of these results are doubtful; see the notes after them.", "structure": {"cell": {"a": 9.601, "c": 9.057}, "sites": [["In", "18f", 0.0317, 0.2476, 0.6418], ["Po", "3a", 0, 0, 0], ["O", "18f", 0.0205, 0.2177, 0.3941], ["O", "18f", 0.0218, 0.1905, 0.8804]], "relaxed_in": "r²SCAN", "starting_structure": "a guess, made by putting other elements into another crystal's structure, with its cell estimated from like compounds, by learned potentials and a fit to DFT's volumes"}, "values": {"electron_mass_mₑ": 0.21, "electron_masses_by_direction_mₑ": {"in the ab plane": 0.2, "along c": 0.24}, "electron_density_of_states_mass_mₑ": 0.21, "effective_density_of_conduction_states_at_300_K_per_cm3": 2.3e+18, "conduction_bottom_at": "Γ", "distance_to_the_next_conduction_band_eV": 2.97, "hole_mass_mₑ": 13, "hole_masses_by_direction_mₑ": {"in the ab plane": 17, "along c": 9.4}, "hole_density_of_states_mass_mₑ": 29, "effective_density_of_valence_states_at_300_K_per_cm3": 3.8e+21, "valence_top_at": "Γ", "distance_to_the_next_valence_band_eV": 0.0}, "ground_state": {"method": "r²SCAN", "program": "dft", "energy_above_hull_meV_per_atom": 30, "magnetic_order": "none"}, "notes_on_the_results": {"notes": ["With spin–orbit coupling the valence top is at a point near k = (0.69, −0.25, 0.03), so the holes' masses may differ from these.", "The gap of these bands, 1.11 eV, is well under HSE06's with spin–orbit coupling, 2.02, so a light band's mass is probably too light."], "on_the_method": {"known_error": "We have no test on bands as narrow as its holes', whose masses depend strongly on the functional, and whose real carriers often hop as small polarons."}}, "run_times": {"this_property": ["r²SCAN single point with band energies, 6 runs (19 atoms, 54 k-points): from 8 s (bands at 67 k-points) to 41 s (bands at 293 k-points) on 16 vCPUs, summing to 2.1 min.", "BoltzTraP2, band interpolation and Boltzmann transport (19 atoms, 10 bands, 639 irreducible k-points): 31 s on 4 vCPUs (Intel Xeon).", "Together these used 36 vCPU-minutes."]}}